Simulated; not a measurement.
{"film": "amorphous In–Zn oxide (In:Zn = 1:2)", "defect": "two H in an oxygen vacancy", "series": "Pairs of H in oxygen vacancies in amorphous In–Zn oxide (In:Zn = 1:2), from site to site", "method": "Plane-wave PAW DFT in our DFT code, at the one k-point (¼, ¼, ¼) and at the film's own fixed lattice. r²SCAN found the structures, with the middle of a smooth cutoff at 330 eV in the searches and then at 540 eV. HSE06, DD-PBE0 and HISS are single points at those structures, at 510 eV. DD-PBE0 has 1/ε∞ = 0.249 of exact exchange, by the film's calculated ε∞, and HISS is a double range-separated hybrid. An even number of electrons was relaxed without spin, and then tested for a lower magnetic state in r²SCAN, but in the hybrids only at saddles with a narrow gap. \"HSE06, relaxed\" is no single point, but has each structure converged again in HSE06. At each charge DFT relaxed starting structures about the site, and for a full shell that stayed there a learned potential proposed more. The lowest form at the site was taken, which needn't be the lowest in the cell. Where hops were searched, it then settled, step by step, into any lower minimum that it reaches with its electrons kept, either over less than 0.2 eV or, if that minimum is no hop away, by a way no higher than its lowest hop. Values are for the settled form unless they say otherwise. At charge 0 only forms with both H on metals were searched, and others may lie lower. At +2, which was searched less widely, the pair is H₂, or one H on metal with a hydroxyl near it. A hop moves an O or H by over 1.5 Å to another site, or changes what an H is bonded to. It keeps any trapped electrons at every minimum and saddle on its way, and in r²SCAN has a barrier back of at least 0.15 eV. Its barrier is r²SCAN's highest saddle over the start, with no zero-point energy or correction for images. Where it has several, those within 0.1 eV of that one were tested too, and some lower ones, as where its prefactor is large. Its rate adds the waiting time over any of them that lengthens the wait by a quarter or more in some method. An untested one may still be the slowest. A rate is along that one way, and counts no time in any minimum but the start. A hop's end may fall further. A single hop may be undone, so these aren't the activation energies of diffusion. Climbing-image nudged elastic bands (NEBs) ran towards the likeliest neighbouring minima. A saddle was sought at each hump, and any that converged was relaxed down both sides, until saddles, or NEBs with no hump, joined the two ends, or a few rounds had run. The lowest hops found are given, with each sort of end in turn. Rates are from harmonic transition-state theory with quantum modes and no thermal expansion, times Skodje and Truhlar's tunnelling factor for a parabolic barrier. A prefactor is one saddle's rate divided by exp(−barrier/kT), so it includes the zero-point energy, which the barrier leaves out. Every method's rate has r²SCAN's prefactor, in which any other mode within 15 cm⁻¹ of zero counts as 15. The modes are the whole cell's, at the lower cutoff. Structures and charges are r²SCAN's. In, Ga and Zn count as bonded to O within 2.65, 2.35 and 2.5 Å, and to H within 2.45, 2.2 and 2.25. A bond to O is broken or made if it passes that by 0.15 Å on both sides. Coordinates are in Å from the O, the vacant site, the H or the middle of two H.", "film's_making": "The film is modelled by 7 cubic, periodic and stoichiometric cells of 156 atoms, with no surface and no hydrogen of their own. A learned potential cooled each from a melt, at 10 K/ps from 1,900 to 700 K, at no pressure. 1 more of this film's cells was dropped for beginning to crystallise. r²SCAN relaxed the cells to zero pressure, though a cube keeps a shear stress of about 1 GPa, and aged them: it put a vacancy (neutral, and +2) or a proton at each O, or a hydride beside each metal atom, relaxed, undid that and relaxed again, and kept any form that was over 0.04 eV lower with no O–O or metal–metal bond. A wider search can still find lower ones. A sputtered or ALD film isn't made so, and its structure may differ.", "known_errors": "At 34 sites r²SCAN's search was repeated with twice the effort and another seed. Of their 50 lowest barriers, 37 stayed within 0.05 eV. The rest moved by a median of 24%, and three several-fold, mostly as the defect began in another form. At the full cutoff and with opposite finite differences, 12 hops' r²SCAN prefactors moved by 0.08 of a decade (root mean square; 20%), but the harmonic approximation itself wasn't tested. Converged again in cells eight times as large, in r²SCAN at the lower cutoff, 61 barriers moved by 0.10 eV (root mean square; 12% of their mean), and most where the defect rearranges the film widely. Nine more had saddles whose filled level lay over r²SCAN's conduction edge or within 0.3 eV of it, and at least four of those ionised. Even with their electrons kept at the defect, the nine fell by 25% on average (17% in HSE06 at those structures), and two by over 75%. At the same structures, 31 r²SCAN barriers differed in VASP by 0.05 eV (root mean square; 6%). Against the RPA at the same structures, 36 barriers of defects with H were on average 12% lower in r²SCAN, and 7 to 8% in HSE06 and DD-PBE0, while HISS's scattered by 12%. For 24 of bare vacancies, the root mean square difference was 5% in HSE06 and DD-PBE0, 10% in r²SCAN and 14% in HISS.", "lab_check": "We found no measured barrier or rate that is known to be this defect's, so these values are unchecked. Models of films' anneals and transistors' drift that were built on like calculations have missed their tests against measurements.", "cell": {"atoms": "In24 Zn48 O84", "side_Å": 12.44, "film's_density_g/cm³": 6.17}, "site": "cell 7, site 140 (InZn3), an O that was chosen at random, apart from its cell's others, but its defect then led to a lower form of the cell, in which it needn't be a typical one", "charges": [{"charge": "0", "start": {"vacant_O_site_in_the_perfect_film": {"its_metals_(and_how_many_O_each_has)": "Zn at 1.99 Å (4 O), Zn at 2.00 Å (4 O), Zn at 2.02 Å (4 O), In at 2.11 Å (6 O)", "Bader_charge_e": -1.28, "electron's_potential_energy_over_the_mean_at_O_eV": -0.19}, "hydrogen_is": "two H on metals", "hydrogen": [{"nearest_O_Å": 2.711, "its_metals": "In at 1.80 Å (4 O)", "other_H_Å": 2.506, "Bader_charge_e": -0.42}, {"nearest_O_Å": 2.672, "its_metals": "Zn at 1.75 Å (3 O), Zn at 1.80 Å (3 O), In at 2.10 Å (5 O)", "other_H_Å": 2.506}]}, "search": "31 relaxations at neighbouring places, 21 NEBs and 27 saddles", "ionising": "It can give electrons to the conduction band, as it becomes H₂. In r²SCAN the lowest such way found has its top 0.74 eV over the start. That is only an upper bound, and has no rate, since the band lies well over its true edge at this k-point.", "hops": [{"hop": "H moves among the metals", "saddles_on_the_way": 1, "H_moves_Å": [2.33, 0.27], "film's_change": {"furthest_move": "O by 0.79 Å", "move_over_0.5_Å": "3 O and 1 Zn", "bonds_broken": "1 In–O and 3 Zn–O", "bonds_made": "1 In–O"}, "saddle": {"its_unstable_mode_moves_most": "H", "hydrogen": [{"nearest_O_Å": 2.313, "its_metals": "Zn at 1.62 Å (3 O), Zn at 2.10 Å (4 O)", "other_H_Å": 2.244, "Bader_charge_e": -0.45}, {"nearest_O_Å": 2.519, "its_metals": "Zn at 1.73 Å (3 O), Zn at 1.74 Å (3 O), In at 2.15 Å (5 O)", "other_H_Å": 2.244}], "atoms_within_3.5_Å_of_the_moving_H_xyz": "H 0.00 0.00 0.00; Zn 1.39 0.77 0.28; Zn 1.11 -1.30 -1.23; H -0.73 1.33 -1.65; O -0.81 -1.88 -1.07; O 1.27 -0.04 2.13; In -2.16 -0.26 -1.58; In -0.66 -0.71 2.75; Zn -1.29 2.59 -0.58; O 2.94 -0.16 -0.55; Zn 0.73 1.56 -2.53; O 1.84 2.25 -1.04; Zn 1.68 -2.01 1.70; O -0.27 3.04 1.03; O 1.23 -0.34 -2.98; Zn -1.41 -2.88 0.56; O 2.08 -2.52 -0.11; O -2.35 -1.61 1.88", "imaginary_wavenumber_cm⁻¹": 125}, "end": {"hydrogen_is": "two H on metals", "hydrogen": [{"nearest_O_Å": 2.421, "its_metals": "Zn at 1.62 Å (4 O), Zn at 1.69 Å (3 O)", "other_H_Å": 2.207, "Bader_charge_e": -0.43}, {"nearest_O_Å": 2.692, "its_metals": "Zn at 1.74 Å (3 O), Zn at 1.90 Å (3 O), In at 2.01 Å (4 O)", "other_H_Å": 2.207}]}, "end_over_the_start_eV": {"r²SCAN": 0.19, "HSE06": 0.13, "DD-PBE0": 0.13, "HISS": 0.04, "HSE06, relaxed": 0.13}, "barrier's_range_across_methods": {"eV": 0.01, "percent_of_their_mean": 3}, "zero-point_change_eV": 0.03, "rates": {"100 °C": {"prefactor_THz": 0.14, "log10_of_the_rate_per_second": {"r²SCAN": 4.6, "HSE06": 4.7, "DD-PBE0": 4.7, "HISS": 4.8, "HSE06, relaxed": 4.7}, "range_in_decades": 0.2, "H's_rate_over_D's": 0.9}, "250 °C": {"prefactor_THz": 0.17, "log10_of_the_rate_per_second": {"r²SCAN": 6.5, "HSE06": 6.7, "DD-PBE0": 6.6, "HISS": 6.7, "HSE06, relaxed": 6.6}, "range_in_decades": 0.1, "H's_rate_over_D's": 1.0}, "400 °C": {"prefactor_THz": 0.18, "log10_of_the_rate_per_second": {"r²SCAN": 7.6, "HSE06": 7.7, "DD-PBE0": 7.7, "HISS": 7.7, "HSE06, relaxed": 7.7}, "range_in_decades": 0.1, "H's_rate_over_D's": 1.0}}}, {"hop": "H moves among the metals", "saddles_on_the_way": 1, "H_moves_Å": [3.66, 0.72], "film's_change": {"furthest_move": "O by 1.18 Å", "move_over_0.5_Å": "2 O and 1 Zn", "bonds_broken": "3 Zn–O", "bonds_made": "1 In–O"}, "saddle": {"its_unstable_mode_moves_most": "H", "hydrogen": [{"nearest_O_Å": 2.626, "its_metals": "Zn at 1.96 Å (3 O), Zn at 2.04 Å (3 O), In at 2.22 Å (4 O)", "other_H_Å": 2.703}, {"nearest_O_Å": 2.539, "its_metals": "Zn at 1.88 Å (3 O), Zn at 1.88 Å (3 O), Zn at 1.91 Å (3 O)", "other_H_Å": 2.703, "Bader_charge_e": -0.51}], "atoms_within_3.5_Å_of_the_moving_H_xyz": "H 0.00 0.00 0.00; Zn 0.55 1.23 -1.42; Zn -1.72 1.05 0.31; In 0.94 -1.47 1.36; O 1.65 2.04 -0.05; H 1.69 -0.11 -2.10; O -0.93 0.61 -2.47; O -2.56 -0.54 0.84; O -0.12 -0.49 2.85; O -0.61 -2.74 0.77; O -1.04 2.17 1.67; O 2.92 -1.10 0.64; In -0.34 -1.45 -2.82; Zn -2.38 -2.27 -0.04; Zn 3.24 -0.19 -1.03", "imaginary_wavenumber_cm⁻¹": 218}, "end": {"hydrogen_is": "two H on metals", "hydrogen": [{"nearest_O_Å": 2.569, "its_metals": "Zn at 1.61 Å (3 O), Zn at 1.68 Å (3 O)", "other_H_Å": 4.224, "Bader_charge_e": -0.39}, {"nearest_O_Å": 2.594, "its_metals": "Zn at 1.75 Å (3 O), Zn at 1.91 Å (3 O), In at 2.37 Å (5 O)", "other_H_Å": 4.224}]}, "end_over_the_start_eV": {"r²SCAN": -0.12, "HSE06": -0.18, "DD-PBE0": -0.19, "HISS": -0.32, "HSE06, relaxed": -0.18}, "barrier_eV": {"r²SCAN": 0.53, "HSE06": 0.57, "DD-PBE0": 0.57, "HISS": 0.62, "HSE06, relaxed": 0.56}, "barrier's_range_across_methods": {"eV": 0.09, "percent_of_their_mean": 16}, "zero-point_change_eV": -0.05, "rates": {"100 °C": {"prefactor_THz": 5.0, "log10_of_the_rate_per_second": {"r²SCAN": 5.5, "HSE06": 5.0, "DD-PBE0": 5.0, "HISS": 4.3, "HSE06, relaxed": 5.1}, "range_in_decades": 1.2, "H's_rate_over_D's": 1.7}, "250 °C": {"prefactor_THz": 3.5, "log10_of_the_rate_per_second": {"r²SCAN": 7.4, "HSE06": 7.0, "DD-PBE0": 7.0, "HISS": 6.6, "HSE06, relaxed": 7.1}, "range_in_decades": 0.9, "H's_rate_over_D's": 1.4}, "400 °C": {"prefactor_THz": 3.0, "log10_of_the_rate_per_second": {"r²SCAN": 8.5, "HSE06": 8.2, "DD-PBE0": 8.2, "HISS": 7.8, "HSE06, relaxed": 8.2}, "range_in_decades": 0.7, "H's_rate_over_D's": 1.3}}}, {"hop": "from two H on metals to one H on metal and a hydroxyl", "saddles_on_the_way": 1, "H_moves_Å": [0.15, 2.67], "film's_change": {"furthest_move": "Zn by 0.97 Å", "move_over_0.5_Å": "1 Zn and 2 O", "bonds_broken": "2 In–O and 1 Zn–O", "bonds_made": "1 In–O and 1 Zn–O"}, "saddle": {"its_unstable_mode_moves_most": "H", "hydrogen": [{"nearest_O_Å": 2.709, "its_metals": "In at 1.84 Å (5 O)", "other_H_Å": 3.218, "Bader_charge_e": -0.44}, {"nearest_O_Å": 1.443, "next_O_Å": 2.75, "between_those_O_Å": 3.06, "nearest_O's_metals": "Zn at 1.94 Å (4 O), In at 2.08 Å (5 O), In at 2.35 Å (6 O)", "its_metals": "Zn at 1.72 Å (3 O), Zn at 1.87 Å (3 O)", "other_H_Å": 3.218, "Bader_charge_e": -0.05}], "atoms_within_3.5_Å_of_the_moving_H_xyz": "H 0.00 0.00 0.00; O 1.32 0.50 0.32; Zn -0.67 -0.66 -1.44; Zn -1.69 0.47 0.65; Zn 1.30 -1.00 1.55; In 0.54 2.28 1.04; O -0.91 1.19 2.30; O -1.31 2.43 0.02; O -0.58 0.87 -2.67; O 2.21 -2.00 0.04; O 0.27 -2.35 -1.84; H -1.83 -1.59 2.11; Zn 0.54 -3.27 -0.11; Zn -1.44 2.44 -1.93", "imaginary_wavenumber_cm⁻¹": 1113}, "end": {"hydrogen_is": "one H on metal and a hydroxyl", "hydrogen": [{"nearest_O_Å": 2.688, "its_metals": "In at 1.80 Å (5 O), In at 2.45 Å (5 O)", "other_H_Å": 4.6, "Bader_charge_e": -0.42}, {"nearest_O_Å": 0.966, "next_O_Å": 2.52, "between_those_O_Å": 3.38, "nearest_O's_metals": "Zn at 1.98 Å (4 O), In at 2.11 Å (5 O)", "other_H_Å": 4.6, "Bader_charge_e": 0.57}], "trapped_electrons": {"of_the_highest_filled_level": "Zn with 3 O has 16% (and gains 0.54 e), Zn with 3 O has 11% (and gains 0.28 e), In with 5 O has 8% (and gains 0.37 e)", "closest_of_those_metals": "Zn–Zn at 2.58 Å, against 3.14 in the perfect film"}}, "end_over_the_start_eV": {"r²SCAN": 0.41, "HSE06": 0.39, "DD-PBE0": 0.4, "HISS": 0.56}, "barrier_eV": {"r²SCAN": 1.58, "HSE06": 1.69, "DD-PBE0": 1.7, "HISS": 1.95, "HSE06, relaxed": 1.68}, "barrier's_range_across_methods": {"eV": 0.37, "percent_of_their_mean": 21}, "zero-point_change_eV": -0.08, "rates": {"100 °C": {"prefactor_THz": 430.0, "log10_of_the_rate_per_second": {"r²SCAN": -6.7, "HSE06": -8.2, "DD-PBE0": -8.3, "HISS": -11.6, "HSE06, relaxed": -8.0}, "range_in_decades": 5.0, "H's_rate_over_D's": 2.9}, "250 °C": {"prefactor_THz": 180.0, "log10_of_the_rate_per_second": {"r²SCAN": -0.9, "HSE06": -2.0, "DD-PBE0": -2.1, "HISS": -4.5, "HSE06, relaxed": -1.9}, "range_in_decades": 3.6, "H's_rate_over_D's": 2.0}, "400 °C": {"prefactor_THz": 130.0, "log10_of_the_rate_per_second": {"r²SCAN": 2.3, "HSE06": 1.5, "DD-PBE0": 1.4, "HISS": -0.4, "HSE06, relaxed": 1.6}, "range_in_decades": 2.8, "H's_rate_over_D's": 1.7}}, "notes": ["At the end, in r²SCAN, the highest filled level lies over the conduction edge or within 0.3 eV of it, so in a larger cell the band may take its electrons.", "At the end, relaxing in HSE06 led to another structure, with a move of 0.7 Å, so that has no value."]}]}], "note_on_the_runs": "A run of rough relaxations has up to four, with the time of all and the steps of the longest.", "run_times": ["rough r²SCAN relaxations of a search, in our DFT code, 8 runs (157 atoms): 143 to 581 s each on 8 vCPUs (AMD EPYC).", "rough r²SCAN bands, with their saddles and descents, in our DFT code, 21 runs (157 atoms): 85 to 2,181 s each on 8 vCPUs (AMD EPYC, Intel Xeon).", "r²SCAN saddle search and single point, in our DFT code, 4 runs (157 atoms): 168 to 441 s each on 8 vCPUs (AMD EPYC, Intel Xeon).", "single points in HSE06, DD-PBE0, HISS, with the search for lower states, in our DFT code, 6 runs (157 atoms): 703 to 1,724 s each on 16 vCPUs (AMD EPYC, Intel Xeon).", "HSE06 saddle search and single point, in our DFT code, 3 runs (157 atoms): 585 to 875 s each on 16 vCPUs (AMD EPYC, Intel Xeon).", "r²SCAN relaxation and single point, in our DFT code, 3 runs (157 atoms): 184 to 200 s each on 8 vCPUs (AMD EPYC, Intel Xeon).", "HSE06 relaxation and single point, in our DFT code, 3 runs (157 atoms): 309 to 538 s each on 16 vCPUs (AMD EPYC).", "the whole cell's rough r²SCAN force constants, by finite differences, in our DFT code, 4 runs (157 atoms): 9,221 to 14,308 s each on 4 vCPUs (AMD EPYC, Intel Xeon)."]}